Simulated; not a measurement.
{"material": "Fm-3m CaS(100) on Fm-3m Rb₂SnCl₆(110)", "family": "junctions of semiconductors and insulators", "design": {"substrate": "Rb2SnCl6", "film": "CaS", "fit": 1}, "method": "One abrupt interface between two stoichiometric slabs in vacuum, at 0 K, with the film strained to the substrate. Indices are on the axes of each space group's standard setting. Each crystal was relaxed beforehand in r²SCAN+rVV10 in VASP. The learned potential PET-MAD ranked its faces and endings, and with D3 chose the arrangement, and but for magnetic metals and some other magnets set the film's thinning and inner displacements and each slab's far face, which DFT holds as they are. r²SCAN+rVV10 in our DFT code (PAW, 480 eV, dipole correction) relaxed up to 6 Å on each side of the interface, and the same atoms of each slab alone, for up to three pairs of endings. The values are those of the pair with the highest work of separation less the cost of its two cuts, which is the potential's less what the bare slabs gain in DFT. Band edges are those of the unstrained bulk crystals in HSE06, plus any spin–orbit shift from r²SCAN in VASP, lined up by the atoms' potentials in each slab's middle, and followed to the interface along any field there.", "check_against_measurements": {"summary": "The valence offsets were compared with published measurements on 103 pairs, whatever face was measured, and the conduction offsets on 40, many of them derived from measured gaps. They were 0.91 and 0.93 eV off (root mean square). Half of the valence offsets were within 0.38 eV, but 19 missed by over 1 eV, and the worst by 3.9 eV. Sorted afterwards, those with a face that is said to be made neutral by a partly filled plane, or with a warning of a field, did no better than predicting no change, and those with a gap of over 6 eV were about 1.2 eV off. The work and the dipole are unchecked. About a fifth of the library was added after this comparison: most of its magnets, ordered alloys and semimetals, every crystal of over 24 atoms, and those with Pr, Nd or a noble gas.", "properties": {"valence offset": {"bar": "missed, with a mean error in a change of 0.92 eV, against a bar of 0.35 and 1.76 for predicting no change", "least_change_taken_as_resolved": "0.95 eV"}, "conduction offset": {"bar": "missed, with a mean error in a change of 0.70 eV, against a bar of 0.35 and 1.42 for predicting no change", "least_change_taken_as_resolved": "0.95 eV"}}}, "known_limit": "Our DFT code often warns that a k-mesh, which is shifted off Γ, lacks the crystal's symmetry. For 107 bulk crystals with that warning, the HSE06 gaps were within 0.1 eV of VASP's. Its effect on the slabs is untested.", "warnings": ["Nothing tests how far the two crystals would react in time, or whether this interface could be grown. Other faces, endings or oxygen contents can give very different values."], "caution": "Some of these results are doubtful; see the notes after them.", "substrate": {"formula": "Rb2SnCl6", "space_group": "Fm-3m", "lattice_lengths_A": [10.023, 10.023, 10.023], "face": "(110)", "cells_in_the_ending": 1, "outer_planes_before_relaxing": "Cl₂, Rb₂SnCl₂ at 1.7 Å (the cut goes through a plane of Cl₄, and leaves it partly filled, with Cl₂)", "on_the_relaxed_bare_face": "each element's outermost atom lies at a depth of 0.0 Å for Cl, 1.6 Å for Sn and 1.8 Å for Rb", "hse06_gap_eV": 3.78, "r2scan_rvv10_gap_without_spin_orbit_coupling_eV": 2.93, "spin_orbit_coupling_included": true, "bare_ionisation_energy_eV": 8.23, "bare_electron_affinity_eV": 4.45}, "film": {"formula": "CaS", "space_group": "Fm-3m", "lattice_lengths_A": [5.684, 5.684, 5.684], "face": "(100)", "cells_in_the_ending": 1, "outer_planes_before_relaxing": "CaS, CaS at 2.8 Å", "on_the_relaxed_bare_face": "each element's outermost atom lies at a depth of 0.0 Å for S and 0.1 Å for Ca", "note": "The lattice lengths are the unstrained crystal's, and the bare levels the strained film's.", "hse06_gap_eV": 3.4, "r2scan_rvv10_gap_without_spin_orbit_coupling_eV": 2.75, "spin_orbit_coupling_included": false, "bare_ionisation_energy_eV": 5.41, "bare_electron_affinity_eV": 2.01}, "fit": "9 cells of CaS(100) on 2 of Rb₂SnCl₆(110), with [02-1] along [1-1-2], in 142.1 Å² and 234 atoms; the film is strained by +1.8% and −4.0% in the plane and +0.6% along its normal", "values": {"valence_offset_eV": 2.98, "conduction_offset_eV": 2.6, "work_of_separation_J_per_m2": 0.15, "shortest_distance_across_A": 3.1, "interface_dipole_eV": 0.16, "alignment": "staggered (type II), with the lower conduction edge in Rb₂SnCl₆ and the higher valence edge in CaS"}, "standard_errors": {}, "definitions": {"valence_offset_eV": "The film's valence edge less the substrate's.", "conduction_offset_eV": "The film's conduction edge less the substrate's.", "work_of_separation_J_per_m2": "The energy to part the interface into two relaxed slabs, with the film still strained.", "shortest_distance_across_A": "The shortest distance between an atom of the substrate and one of the film.", "interface_dipole_eV": "How far joining raises the film's levels against the substrate's, from where a common vacuum level puts them."}, "search": ["the learned potential PET-MAD, with D3's dispersion, relaxed 32 placings, and has a work of separation of 0.26 J/m² for this one", "Rb₂SnCl₆ ends, before relaxing and in one cell of its face, in Cl₂, Rb₂SnCl₂ at 1.7 Å (the cut goes through a plane of Cl₄, and leaves it partly filled, with Cl₂)", "CaS ends, before relaxing and in one cell of its face, in CaS, CaS at 2.8 Å"], "other_endings": [], "bonding": "shortest distance across 3.10 Å (Ca–Cl, the film's atom first); contacts within 1.17 times their covalent radii and 0.7 Å of both atoms' shortest: Ca–Cl 2.8 per nm² at 3.10–3.22 Å", "structure": {"cell_A": [[7.087, 10.023, 0.0], [-7.087, 10.023, 0.0], [0.0, 0.0, 56.0]], "symbols": "Cl Cl Rb Rb Sn Cl Cl Cl Cl Cl Cl Rb Rb Sn Cl Cl Cl Cl Cl Cl Rb Rb Sn Cl Cl Cl Cl Cl Cl Rb Rb Sn Cl Cl Cl Cl Cl Cl Rb Rb Sn Cl Cl Cl Cl Cl Cl Rb Rb Sn Cl Cl Cl Cl Cl Cl Rb Rb Sn Cl Cl Cl Cl Cl Cl Rb Rb Sn Cl Cl Cl Cl Cl Cl Rb Rb Sn Cl Cl Cl Cl Cl Cl Rb Rb Sn Cl Cl Cl Cl Cl Cl Rb Rb Sn Cl Cl Cl Cl Cl Cl Rb Rb Sn Cl Cl Cl Cl Ca S Ca S Ca S Ca S Ca S Ca S Ca S Ca S Ca S Ca S Ca S Ca S Ca S Ca S Ca S Ca S Ca S Ca S Ca S Ca S Ca S Ca S Ca S Ca S Ca S Ca S Ca S Ca S Ca S Ca S Ca S Ca S Ca S Ca S Ca S Ca S Ca S Ca S Ca S Ca S Ca S Ca S Ca S Ca S Ca S Ca S Ca S Ca S Ca S Ca S Ca S Ca S Ca S Ca S Ca S Ca S Ca S Ca S Ca S Ca S Ca S Ca S Ca S", "substrate_atoms": 108, "positions_from_the_learned_potential_A": [[1.76, 5.02, 7.49], [-1.76, 15.03, 7.5], [0.0, 7.34, 9.34], [-0.0, 2.68, 9.34], [3.54, 5.01, 9.12], [-3.55, 12.58, 9.2], [3.55, 7.46, 9.2], [-1.85, 15.03, 10.93], [1.85, 5.01, 10.93], [-1.71, 10.03, 10.98], [-5.38, 10.02, 10.98], [-3.54, 12.55, 12.73], [3.54, 7.5, 12.73], [0.0, 0.0, 12.74], [-0.01, 7.58, 12.75], [0.0, 2.45, 12.75], [1.73, 10.02, 14.46], [5.36, 10.02, 14.46], [1.82, 5.01, 14.55], [-1.82, 15.03, 14.55], [-0.0, 7.52, 16.28], [-0.0, 2.51, 16.28], [3.54, 5.01, 16.28], [-3.54, 12.59, 16.28], [3.54, 7.45, 16.28], [-1.82, 15.03, 18.01], [1.82, 5.01, 18.01], [5.36, 10.02, 18.09], [1.73, 10.02, 18.09], [-3.54, 12.53, 19.82], [3.54, 7.52, 19.82], [0.0, 0.0, 19.82], [-0.0, 7.58, 19.82], [-0.0, 2.44, 19.82], [-5.36, 10.02, 21.55], [-1.73, 10.02, 21.55], [1.82, 5.01, 21.64], [-1.82, 15.03, 21.64], [0.01, 7.52, 23.28], [0.02, 2.5, 23.29], [-3.54, 15.03, 23.35], [-3.58, 12.58, 23.37], [3.58, 7.46, 23.37], [-1.82, 14.98, 25.13], [1.83, 5.06, 25.13], [-1.67, 10.05, 25.17], [-5.37, 9.85, 25.16], [-3.43, 12.43, 26.7], [3.45, 7.62, 26.69], [-7.08, 10.02, 26.91], [-0.05, 7.58, 27.05], [0.39, 2.42, 26.94], [-5.33, 9.55, 28.58], [-1.91, 10.06, 28.53], [1.76, 15.04, 7.49], [-1.76, 5.01, 7.5], [0.0, 17.36, 9.34], [-0.0, 12.71, 9.34], [3.54, 15.03, 9.12], [3.54, 12.58, 9.2], [-3.54, 7.46, 9.2], [-1.85, 5.01, 10.93], [1.85, 15.04, 10.93], [5.38, 10.03, 10.98], [1.71, 10.02, 10.98], [3.54, 12.55, 12.73], [-3.54, 7.5, 12.73], [0.0, 10.02, 12.74], [-0.01, 17.6, 12.75], [0.0, 12.47, 12.75], [-5.36, 10.02, 14.46], [-1.73, 10.02, 14.46], [1.82, 15.03, 14.55], [-1.82, 5.01, 14.55], [0.0, 17.54, 16.28], [0.0, 12.53, 16.28], [-3.54, 5.01, 16.28], [3.54, 12.59, 16.28], [-3.54, 7.45, 16.28], [-1.82, 5.01, 18.01], [1.82, 15.03, 18.01], [-1.73, 10.02, 18.09], [-5.36, 10.02, 18.09], [3.54, 12.53, 19.82], [-3.54, 7.52, 19.82], [0.0, 10.02, 19.82], [0.0, 17.6, 19.82], [0.0, 12.47, 19.82], [1.73, 10.02, 21.55], [5.36, 10.02, 21.55], [1.82, 15.03, 21.64], [-1.82, 5.01, 21.64], [-0.02, 17.54, 23.3], [0.0, 12.52, 23.27], [-3.54, 5.01, 23.36], [3.51, 12.59, 23.37], [-3.5, 7.46, 23.37], [-1.82, 4.96, 25.15], [1.82, 15.07, 25.15], [5.38, 10.2, 25.16], [1.69, 10.03, 25.16], [3.5, 12.49, 26.74], [-3.48, 7.56, 26.74], [0.01, 10.03, 26.96], [-0.38, 17.63, 26.94], [0.07, 12.47, 27.11], [1.94, 9.96, 28.53], [5.35, 10.49, 28.58], [-3.52, 5.01, 48.42], [-0.76, 4.45, 48.51], [-0.76, 4.45, 45.66], [-3.52, 5.01, 45.62], [-3.52, 5.01, 42.79], [-0.77, 4.45, 42.79], [-0.77, 4.45, 39.94], [-3.52, 5.01, 39.94], [-3.52, 5.01, 37.08], [-0.77, 4.45, 37.08], [-0.77, 4.44, 34.19], [-3.52, 5.01, 34.26], [-3.52, 5.01, 31.48], [-0.77, 4.45, 31.35], [-0.37, 7.23, 48.42], [2.39, 6.68, 48.51], [2.39, 6.68, 45.66], [-0.37, 7.24, 45.62], [-0.37, 7.24, 42.79], [2.38, 6.68, 42.79], [2.38, 6.68, 39.94], [-0.37, 7.24, 39.94], [-0.37, 7.24, 37.08], [2.38, 6.68, 37.08], [2.39, 6.69, 34.18], [-0.37, 7.22, 34.24], [-0.36, 7.24, 31.4], [2.4, 6.67, 31.32], [2.78, 9.46, 48.42], [5.54, 8.91, 48.51], [5.54, 8.91, 45.66], [2.78, 9.46, 45.62], [2.78, 9.46, 42.79], [5.53, 8.91, 42.79], [5.53, 8.91, 39.94], [2.78, 9.46, 39.94], [2.78, 9.46, 37.08], [5.53, 8.91, 37.08], [5.54, 8.9, 34.23], [2.78, 9.46, 34.25], [2.77, 9.47, 31.37], [5.54, 8.85, 31.49], [-1.15, 1.67, 48.42], [-5.48, 11.13, 48.51], [-5.49, 11.13, 45.66], [-1.16, 1.67, 45.62], [-1.16, 1.67, 42.79], [-5.49, 11.13, 42.79], [-5.49, 11.13, 39.94], [-1.16, 1.67, 39.94], [-1.16, 1.67, 37.08], [-5.49, 11.13, 37.08], [-5.5, 11.13, 34.23], [-1.17, 1.67, 34.24], [5.94, 11.65, 31.33], [-5.49, 11.18, 31.49], [2.0, 3.89, 48.42], [-2.33, 13.36, 48.51], [-2.34, 13.36, 45.66], [1.99, 3.89, 45.62], [1.99, 3.89, 42.79], [-2.34, 13.36, 42.79], [-2.34, 13.36, 39.94], [1.99, 3.89, 39.94], [1.99, 3.89, 37.08], [-2.34, 13.36, 37.08], [-2.34, 13.34, 34.18], [1.99, 3.91, 34.26], [1.97, 3.9, 31.45], [-2.35, 13.36, 31.32], [-1.94, 16.14, 48.42], [0.82, 15.59, 48.51], [0.81, 15.59, 45.66], [-1.94, 16.14, 45.62], [-1.95, 16.14, 42.79], [0.81, 15.59, 42.79], [0.81, 15.59, 39.94], [-1.95, 16.14, 39.94], [-1.95, 16.14, 37.08], [0.81, 15.59, 37.08], [0.81, 15.59, 34.19], [-1.95, 16.12, 34.26], [-1.93, 16.13, 31.46], [0.82, 15.58, 31.35], [-5.88, 8.35, 48.42], [-3.12, 7.79, 48.51], [-3.12, 7.79, 45.66], [-5.88, 8.35, 45.62], [-5.88, 8.35, 42.79], [-3.13, 7.79, 42.79], [-3.13, 7.79, 39.94], [-5.88, 8.35, 39.94], [-5.88, 8.35, 37.08], [-3.13, 7.79, 37.08], [-3.13, 7.8, 34.18], [-5.87, 8.34, 34.24], [-5.89, 8.38, 31.33], [-3.12, 7.77, 31.35], [-2.73, 10.57, 48.42], [0.03, 10.02, 48.51], [0.03, 10.02, 45.66], [-2.73, 10.58, 45.62], [-2.73, 10.58, 42.79], [0.02, 10.02, 42.79], [0.02, 10.02, 39.94], [-2.73, 10.58, 39.94], [-2.73, 10.58, 37.08], [0.02, 10.02, 37.08], [0.02, 10.02, 34.24], [-2.74, 10.58, 34.25], [-2.72, 10.56, 31.37], [0.02, 10.02, 31.52], [0.42, 12.8, 48.42], [3.18, 12.25, 48.51], [3.18, 12.25, 45.66], [0.42, 12.8, 45.62], [0.42, 12.8, 42.79], [3.17, 12.25, 42.79], [3.17, 12.25, 39.94], [0.42, 12.8, 39.94], [0.42, 12.8, 37.08], [3.17, 12.25, 37.08], [3.17, 12.23, 34.18], [0.42, 12.82, 34.24], [0.41, 12.79, 31.39], [3.17, 12.27, 31.35]], "relaxed_positions_A": [[1.76, 5.02, 7.49], [-1.76, 15.03, 7.5], [0.0, 7.34, 9.34], [-0.0, 2.68, 9.34], [3.54, 5.01, 9.12], [-3.55, 12.58, 9.2], [3.55, 7.46, 9.2], [-1.85, 15.03, 10.93], [1.85, 5.01, 10.93], [-1.71, 10.03, 10.98], [-5.38, 10.02, 10.98], [-3.54, 12.55, 12.73], [3.54, 7.5, 12.73], [0.0, 0.0, 12.74], [-0.01, 7.58, 12.75], [0.0, 2.45, 12.75], [1.73, 10.02, 14.46], [5.36, 10.02, 14.46], [1.82, 5.01, 14.55], [-1.82, 15.03, 14.55], [0.0, 7.52, 16.28], [0.0, 2.51, 16.28], [3.54, 5.01, 16.28], [-3.54, 12.59, 16.28], [3.54, 7.45, 16.28], [-1.82, 15.03, 18.01], [1.82, 5.01, 18.01], [5.36, 10.02, 18.09], [1.73, 10.02, 18.09], [-3.54, 12.53, 19.82], [3.54, 7.52, 19.82], [0.0, 0.0, 19.82], [0.0, 7.58, 19.82], [0.0, 2.44, 19.82], [-5.36, 10.02, 21.55], [-1.73, 10.02, 21.55], [1.82, 5.01, 21.64], [-1.82, 15.03, 21.64], [0.01, 7.53, 23.36], [0.03, 2.5, 23.37], [-3.54, 15.03, 23.37], [-3.57, 12.59, 23.36], [3.57, 7.45, 23.36], [-1.83, 14.98, 25.11], [1.83, 5.06, 25.11], [-1.68, 10.03, 25.14], [-5.37, 9.87, 25.1], [-3.48, 12.38, 26.82], [3.49, 7.66, 26.81], [-7.08, 10.02, 26.86], [-0.02, 7.58, 26.95], [0.31, 2.43, 26.83], [-5.32, 9.66, 28.5], [-1.88, 10.02, 28.49], [1.76, 15.04, 7.49], [-1.76, 5.01, 7.5], [0.0, 17.36, 9.34], [-0.0, 12.71, 9.34], [3.54, 15.03, 9.12], [3.54, 12.58, 9.2], [-3.54, 7.46, 9.2], [-1.85, 5.01, 10.93], [1.85, 15.04, 10.93], [5.38, 10.03, 10.98], [1.71, 10.02, 10.98], [3.54, 12.55, 12.73], [-3.54, 7.5, 12.73], [0.0, 10.02, 12.74], [-0.01, 17.6, 12.75], [0.0, 12.47, 12.75], [-5.36, 10.02, 14.46], [-1.73, 10.02, 14.46], [1.82, 15.03, 14.55], [-1.82, 5.01, 14.55], [0.0, 17.54, 16.28], [0.0, 12.53, 16.28], [-3.54, 5.01, 16.28], [3.54, 12.59, 16.28], [-3.54, 7.45, 16.28], [-1.82, 5.01, 18.01], [1.82, 15.03, 18.01], [-1.73, 10.02, 18.09], [-5.36, 10.02, 18.09], [3.54, 12.53, 19.82], [-3.54, 7.52, 19.82], [0.0, 10.02, 19.82], [0.0, 17.6, 19.82], [0.0, 12.47, 19.82], [1.73, 10.02, 21.55], [5.36, 10.02, 21.55], [1.82, 15.03, 21.64], [-1.82, 5.01, 21.64], [-0.02, 17.55, 23.37], [-0.0, 12.52, 23.36], [-3.54, 5.01, 23.36], [3.51, 12.6, 23.35], [-3.51, 7.45, 23.35], [-1.82, 4.98, 25.12], [1.83, 15.06, 25.12], [5.38, 10.17, 25.1], [1.69, 10.02, 25.13], [3.51, 12.47, 26.81], [-3.49, 7.57, 26.81], [0.01, 10.02, 26.94], [-0.3, 17.61, 26.83], [0.03, 12.47, 26.96], [1.9, 10.02, 28.49], [5.34, 10.39, 28.5], [-3.52, 5.0, 48.42], [-0.76, 4.45, 48.5], [-0.76, 4.45, 45.65], [-3.52, 5.01, 45.62], [-3.52, 5.01, 42.79], [-0.76, 4.45, 42.79], [-0.76, 4.45, 39.93], [-3.52, 5.01, 39.93], [-3.52, 5.01, 37.07], [-0.76, 4.45, 37.07], [-0.77, 4.44, 34.21], [-3.52, 5.01, 34.24], [-3.52, 5.01, 31.49], [-0.78, 4.45, 31.32], [-0.37, 7.23, 48.42], [2.39, 6.68, 48.5], [2.39, 6.68, 45.65], [-0.37, 7.23, 45.62], [-0.37, 7.23, 42.79], [2.38, 6.68, 42.79], [2.38, 6.68, 39.93], [-0.37, 7.23, 39.93], [-0.37, 7.23, 37.07], [2.38, 6.68, 37.07], [2.39, 6.69, 34.21], [-0.37, 7.22, 34.23], [-0.37, 7.24, 31.43], [2.4, 6.68, 31.27], [2.78, 9.46, 48.42], [5.54, 8.9, 48.5], [5.54, 8.9, 45.65], [2.78, 9.46, 45.62], [2.78, 9.46, 42.79], [5.53, 8.9, 42.79], [5.53, 8.9, 39.93], [2.78, 9.46, 39.93], [2.78, 9.46, 37.07], [5.53, 8.9, 37.07], [5.54, 8.9, 34.24], [2.78, 9.46, 34.24], [2.76, 9.47, 31.43], [5.53, 8.85, 31.46], [-1.15, 1.66, 48.42], [-5.48, 11.13, 48.5], [-5.49, 11.13, 45.65], [-1.16, 1.67, 45.62], [-1.16, 1.67, 42.79], [-5.49, 11.13, 42.79], [-5.49, 11.13, 39.93], [-1.16, 1.67, 39.93], [-1.16, 1.67, 37.07], [-5.49, 11.13, 37.07], [-5.5, 11.13, 34.24], [-1.17, 1.67, 34.22], [5.94, 11.66, 31.39], [-5.48, 11.18, 31.46], [2.0, 3.89, 48.42], [-2.33, 13.36, 48.5], [-2.34, 13.36, 45.65], [1.99, 3.89, 45.62], [1.99, 3.89, 42.79], [-2.34, 13.36, 42.79], [-2.34, 13.36, 39.93], [1.99, 3.89, 39.93], [1.99, 3.89, 37.07], [-2.34, 13.36, 37.07], [-2.34, 13.35, 34.21], [2.0, 3.91, 34.24], [1.97, 3.9, 31.48], [-2.35, 13.36, 31.27], [-1.94, 16.14, 48.42], [0.82, 15.59, 48.5], [0.81, 15.58, 45.65], [-1.94, 16.14, 45.62], [-1.95, 16.14, 42.79], [0.81, 15.59, 42.79], [0.81, 15.59, 39.93], [-1.95, 16.14, 39.93], [-1.95, 16.14, 37.07], [0.81, 15.59, 37.07], [0.81, 15.59, 34.21], [-1.95, 16.12, 34.24], [-1.93, 16.13, 31.48], [0.82, 15.58, 31.32], [-5.88, 8.35, 48.42], [-3.12, 7.79, 48.5], [-3.12, 7.79, 45.65], [-5.88, 8.35, 45.62], [-5.88, 8.35, 42.79], [-3.13, 7.79, 42.79], [-3.13, 7.79, 39.93], [-5.88, 8.35, 39.93], [-5.88, 8.35, 37.07], [-3.13, 7.79, 37.07], [-3.13, 7.8, 34.21], [-5.87, 8.34, 34.22], [-5.89, 8.38, 31.39], [-3.13, 7.77, 31.3], [-2.73, 10.57, 48.42], [0.03, 10.02, 48.5], [0.03, 10.02, 45.65], [-2.73, 10.57, 45.62], [-2.73, 10.57, 42.79], [0.02, 10.02, 42.79], [0.02, 10.02, 39.93], [-2.73, 10.57, 39.93], [-2.73, 10.57, 37.07], [0.02, 10.02, 37.07], [0.02, 10.02, 34.25], [-2.74, 10.57, 34.24], [-2.71, 10.57, 31.43], [0.02, 10.02, 31.5], [0.42, 12.8, 48.42], [3.18, 12.24, 48.5], [3.18, 12.24, 45.65], [0.42, 12.8, 45.62], [0.42, 12.8, 42.79], [3.17, 12.24, 42.79], [3.17, 12.24, 39.93], [0.42, 12.8, 39.93], [0.42, 12.8, 37.07], [3.17, 12.24, 37.07], [3.17, 12.24, 34.2], [0.42, 12.81, 34.23], [0.41, 12.79, 31.43], [3.18, 12.26, 31.3]], "largest_force_eV_per_A": 0.019}, "notes_on_the_results": {"warnings": ["Rb₂SnCl₆'s bare levels, and so the dipole, are those of its partly filled plane, and may be far from a real surface's. So may the line-up, where the crystals hardly bond."]}, "run_times": ["structure search with the learned potential PET-MAD and D3 (234 atoms): 411 s on 16 vCPUs (Intel Xeon).", "r²SCAN+rVV10 potentials and edges of a bulk crystal in our DFT code, 2 runs (2 to 9 atoms): 4 to 10 s each on 16 vCPUs (AMD EPYC).", "HSE06 band edges of a bulk crystal in our DFT code, 2 runs (2 to 9 atoms): 7 to 10 s each on 16 vCPUs (AMD EPYC, Intel Xeon).", "r²SCAN+rVV10 relaxation of a slab in our DFT code, 3 runs (108 to 234 atoms): 96 to 1,006 s each on 16 vCPUs (AMD EPYC, Intel Xeon).", "r²SCAN+rVV10 single point of a slab in our DFT code, 3 runs (108 to 234 atoms): 39 to 274 s each on 16 vCPUs (AMD EPYC, Intel Xeon)."]}